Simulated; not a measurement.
{"series": "Local modes of C_Al–v_Al in α-Al₂O₃, by charge", "what_changes": "the charge", "about": "These values are gathered from the members' own records, and the series may have further members that aren't given here. A pair of members is compared in the methods that have both. The methods disagree on it if two put it in opposite orders, each by more than any stated margin, and it's otherwise too close to tell if one is within that margin. Signs are counted likewise. A percentage is null where the mean size is within the margin. Agreement between methods doesn't show that they're right.", "quantities": [{"quantity": "the harmonic wavenumber of the highest local vibrational mode of the defect's light atoms and their neighbours, in cm⁻¹", "methods_and_checks": ["Plane-wave PAW DFT in VASP, by finite displacements, in cells of 64 to 224 sites. Each method relaxes the defect itself, on one fixed lattice. A mode counts as local only outside the host's phonon bands, so a defect with none may still vibrate faster than one whose mode lies in a gap between them. Another method's value is for the mode that is highest in r²SCAN, though it may not be that method's own highest. It's r²SCAN's value times their ratio, which may be from a smaller cell or fewer k-points. A small v is a vacancy. For modes of heavier atoms, r²SCAN passed a check against 45 measured lines in semiconductors, with none in an oxide. It found no mode for one. Its harmonic values of the rest were 2.0% off on average and 9% at worst, and its changes between defects in one host were 8% off, with the right sign in 269 of the 270 that were over 3%. HSE06 was about 2% off, and PBEsol and RPBE 3 to 4% too low."], "members": [{"member": "-3", "note": "In r²SCAN it lies 29% above the host's phonon bands. The light atom with the largest share is C (72%), which is nearest to O at 1.39 Å and O at 1.39 Å.", "r²SCAN": 1133.0, "HSE06": 1187.0, "PBEsol": 1138.0, "RPBE": 1122.0}, {"member": "-2", "note": "In r²SCAN it lies 68% above the host's phonon bands. The light atom with the largest share is C (74%), which is nearest to O at 1.29 Å and O at 1.29 Å.", "r²SCAN": 1473.0, "HSE06": 1514.0, "PBEsol": 1469.0, "RPBE": 1456.0}, {"member": "+2", "note": "In r²SCAN it lies 68% above the host's phonon bands. The light atom with the largest share is C (74%), which is nearest to O at 1.29 Å and O at 1.29 Å. Its spin is undecided. A small gap between its levels may soften it.", "r²SCAN": 1471.0, "HSE06": 1507.0, "PBEsol": 1468.0, "RPBE": 1455.0}, {"member": "+3", "note": "In r²SCAN it lies 67% above the host's phonon bands. The light atom with the largest share is C (74%), which is nearest to O at 1.29 Å and O at 1.29 Å. Its spin is undecided.", "r²SCAN": 1466.0, "HSE06": 1508.0, "PBEsol": 1464.0, "RPBE": 1452.0}], "agreement": {"margin": 10.0, "all methods": {"on_each_member's_sign": {"agree": 4, "disagree": 0}, "on_each_pair's_order": {"agree": 3, "disagree": 0, "too_close_to_tell": 3}}, "HSE06 against r²SCAN": {"on_each_member's_sign": {"agree": 4, "disagree": 0}, "on_each_pair's_order": {"agree": 3, "disagree": 0, "too_close_to_tell": 3}, "mean_difference": 43.2, "mean_absolute_difference_as_percent_of_the_mean_size": 3.1, "mean_absolute_difference_in_changes_between_members_as_percent_of_their_mean_size": 5.4}, "PBEsol against r²SCAN": {"on_each_member's_sign": {"agree": 4, "disagree": 0}, "on_each_pair's_order": {"agree": 3, "disagree": 0, "too_close_to_tell": 3}, "mean_difference": -1.0, "mean_absolute_difference_as_percent_of_the_mean_size": 0.3, "mean_absolute_difference_in_changes_between_members_as_percent_of_their_mean_size": 2.7}, "RPBE against r²SCAN": {"on_each_member's_sign": {"agree": 4, "disagree": 0}, "on_each_pair's_order": {"agree": 3, "disagree": 0, "too_close_to_tell": 3}, "mean_difference": -14.5, "mean_absolute_difference_as_percent_of_the_mean_size": 1.0, "mean_absolute_difference_in_changes_between_members_as_percent_of_their_mean_size": 2.0}}}]}